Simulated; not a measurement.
{"material": "Ia-3 Dy₂O₃(110) on Pnma ScAlO₃(001)", "family": "junctions of semiconductors and insulators", "design": {"substrate": "ScAlO3", "film": "Dy2O3", "fit": 1}, "method": "One abrupt interface between two stoichiometric slabs in vacuum, at 0 K, with the film strained to the substrate. Indices are on the axes of each space group's standard setting. Each crystal was relaxed beforehand in r²SCAN+rVV10 in VASP. The learned potential PET-MAD ranked its faces and endings, and with D3 chose the arrangement, and but for magnetic metals and some other magnets set the film's thinning and inner displacements and each slab's far face, which DFT holds as they are. r²SCAN+rVV10 in our DFT code (PAW, 480 eV, dipole correction) relaxed up to 6 Å on each side of the interface, and the same atoms of each slab alone, for up to three pairs of endings. The values are those of the pair with the highest work of separation less the cost of its two cuts, which is the potential's less what the bare slabs gain in DFT. Band edges are those of the unstrained bulk crystals in HSE06, plus any spin–orbit shift from r²SCAN in VASP, lined up by the atoms' potentials in each slab's middle, and followed to the interface along any field there.", "check_against_measurements": {"summary": "The valence offsets were compared with published measurements on 103 pairs, whatever face was measured, and the conduction offsets on 40, many of them derived from measured gaps. They were 0.91 and 0.93 eV off (root mean square). Half of the valence offsets were within 0.38 eV, but 19 missed by over 1 eV, and the worst by 3.9 eV. Sorted afterwards, those with a face that is said to be made neutral by a partly filled plane, or with a warning of a field, did no better than predicting no change, and those with a gap of over 6 eV were about 1.2 eV off. The work and the dipole are unchecked. About a fifth of the library was added after this comparison: most of its magnets, ordered alloys and semimetals, every crystal of over 24 atoms, and those with Pr, Nd or a noble gas.", "properties": {"valence offset": {"bar": "missed, with a mean error in a change of 0.92 eV, against a bar of 0.35 and 1.76 for predicting no change", "least_change_taken_as_resolved": "0.95 eV"}, "conduction offset": {"bar": "missed, with a mean error in a change of 0.70 eV, against a bar of 0.35 and 1.42 for predicting no change", "least_change_taken_as_resolved": "0.95 eV"}}}, "known_limit": "Where our DFT code holds a lanthanide's 4f shell in the core, it uses pslibrary's PAW files with an added f projector. That projector was set by agreement with VASP, so a repeat in VASP isn't wholly independent.", "warnings": ["The 4f electrons of Dy are held in the core, as for a trivalent atom, by pslibrary's PAW files with an added f projector that was set by agreement with VASP.", "Only those faces of Dy₂O₃ that have small cells were tried, so it may have one of lower energy.", "Nothing tests how far the two crystals would react in time, or whether this interface could be grown. Other faces, endings or oxygen contents can give very different values."], "caution": "Some of these results are doubtful; see the notes after them.", "substrate": {"formula": "ScAlO3", "space_group": "Pnma", "lattice_lengths_A": [5.224, 7.183, 4.926], "face": "(001)", "cells_in_the_ending": 1, "outer_planes_before_relaxing": "O₂, O at 0.4 Å, Sc₂Al₂ at 0.9 Å, O at 1.5 Å", "on_the_relaxed_bare_face": "each element's outermost atom lies at a depth of 0.0 Å for O, 0.7 Å for Sc and 0.9 Å for Al", "hse06_gap_eV": 6.54, "r2scan_rvv10_gap_without_spin_orbit_coupling_eV": 5.15, "spin_orbit_coupling_included": false, "bare_ionisation_energy_eV": 7.71, "bare_electron_affinity_eV": 1.18}, "film": {"formula": "Dy2O3", "space_group": "Ia-3", "lattice_lengths_A": [10.57, 10.57, 10.57], "face": "(110)", "cells_in_the_ending": 1, "outer_planes_before_relaxing": "DyO₃, Dy₃O₂ at 0.4 Å, O at 0.6 Å, Dy₃O₃ at 2.1 Å", "on_the_relaxed_bare_face": "each element's outermost atom lies at a depth of 0.0 Å for O and 0.2 Å for Dy", "note": "The lattice lengths are the unstrained crystal's, and the bare levels the strained film's.", "hse06_gap_eV": 5.49, "r2scan_rvv10_gap_without_spin_orbit_coupling_eV": 4.43, "spin_orbit_coupling_included": true, "bare_ionisation_energy_eV": 6.08, "bare_electron_affinity_eV": 0.59}, "fit": "1 cell of Dy₂O₃(110) on 2 of ScAlO₃(001), with [1-11] along [110], in 75.0 Å² and 260 atoms; the film is strained by −1.2% and −3.9% in the plane and +2.2% along its normal", "values": {"valence_offset_eV": 0.12, "conduction_offset_eV": -0.92, "work_of_separation_J_per_m2": 2.03, "shortest_distance_across_A": 2.0, "interface_dipole_eV": -1.51, "alignment": "between types I and II, as the two valence edges are nearly level"}, "standard_errors": {}, "definitions": {"valence_offset_eV": "The film's valence edge less the substrate's.", "conduction_offset_eV": "The film's conduction edge less the substrate's.", "work_of_separation_J_per_m2": "The energy to part the interface into two relaxed slabs, with the film still strained.", "shortest_distance_across_A": "The shortest distance between an atom of the substrate and one of the film.", "interface_dipole_eV": "How far joining raises the film's levels against the substrate's, from where a common vacuum level puts them."}, "search": ["the learned potential PET-MAD, with D3's dispersion, relaxed 32 placings of 2 pairs of endings, and has a work of separation of 2.08 J/m² for this one", "ScAlO₃ ends, before relaxing and in one cell of its face, in O₂, O at 0.4 Å, Sc₂Al₂ at 0.9 Å, O at 1.5 Å", "Dy₂O₃ ends, before relaxing and in one cell of its face, in DyO₃, Dy₃O₂ at 0.4 Å, O at 0.6 Å, Dy₃O₃ at 2.1 Å", "the potential has no spin, and was given Y in place of Dy"], "other_endings": ["in the same DFT with Dy₂O₃ ending in Dy₃O₃, DyO₃ at 0.4 Å, DyO₃ at 1.9 Å, Dy₃O₂ at 2.2 Å, which ranks 0.22 J/m² behind: valence offset +0.24 eV, conduction offset −0.80 eV, dipole −1.61 eV and work of separation 1.81 J/m², with a bare ionisation energy of 5.86 eV for Dy₂O₃ and O–Al nearest across (its joined cell's furthest atom, of O, moved 1.84 Å; less sure, for a rearranged joined cell)"], "bonding": "shortest distance across 2.00 Å (O–Sc, the film's atom first); contacts within 1.17 times their covalent radii and 0.7 Å of both atoms' shortest: O–Sc 6.7 per nm² at 2.00–2.47 Å, Dy–O 9.3 per nm² at 2.15–2.83 Å, Dy–Al 1.3 per nm² at 2.83 Å", "structure": {"cell_A": [[5.224, 7.183, 0.0], [-5.224, 7.183, 0.0], [0.0, 0.0, 51.2]], "symbols": "O O O Sc Al Al Sc O O O O O O Sc Al Al Sc O O O O O O Sc Al Al Sc O O O O O O Sc Al Al Sc O O O O O O Sc Al Al Sc O O O O O O Sc Al Al Sc O O O O O O Sc Al Al Sc O O O O O O Sc Al Al Sc O O O O O O Sc Al Al Sc O O O O O O Sc Al Al Sc O O O O O O Sc Al Al Sc O O O O O O Sc Al Al Sc O O O O O O Sc Al Al Sc O O O O O O Sc Al Al Sc O O O O O O Sc Al Al Sc O O O O O O Sc Al Al Sc O O O Dy O O O Dy Dy O O O Dy O Dy O O Dy Dy O O Dy O Dy O O O Dy Dy O O O Dy O Dy O O Dy Dy O O Dy O Dy O O O Dy Dy O O O Dy O Dy O O Dy Dy O O Dy O Dy O O O Dy Dy O O O Dy O Dy O O Dy Dy O O Dy O Dy O O O Dy Dy O O O Dy O Dy O O Dy Dy O O Dy O", "substrate_atoms": 160, "positions_from_the_learned_potential_A": [[0.85, 3.78, 6.51], [0.85, 7.0, 6.51], [-2.78, 8.98, 6.81], [-0.11, 12.57, 7.19], [-2.73, 7.22, 7.36], [2.49, 3.55, 7.36], [0.34, 1.79, 7.24], [2.97, 5.39, 7.38], [-1.07, 10.34, 8.25], [-1.07, 7.62, 8.26], [1.63, 3.23, 8.95], [-3.6, 7.55, 8.94], [0.25, 5.39, 9.19], [-2.24, 8.98, 9.65], [5.21, 7.19, 9.77], [-0.02, 3.58, 9.77], [2.22, 5.39, 9.96], [-0.23, 8.98, 10.38], [-1.58, 11.24, 10.74], [3.64, 6.72, 10.74], [1.02, 4.05, 11.32], [1.02, 6.72, 11.32], [-2.84, 8.98, 11.67], [-0.36, 12.57, 12.15], [-2.61, 7.18, 12.25], [2.61, 3.59, 12.25], [0.36, 1.8, 12.36], [2.84, 5.39, 12.84], [-1.02, 10.34, 13.2], [-1.02, 7.62, 13.2], [1.59, 3.16, 13.78], [-3.63, 7.62, 13.78], [0.22, 5.39, 14.13], [-2.25, 8.98, 14.61], [0.0, 0.0, 14.72], [0.0, 3.59, 14.72], [2.25, 5.39, 14.82], [-0.22, 8.98, 15.3], [-1.59, 11.21, 15.66], [3.63, 6.75, 15.66], [1.02, 4.03, 16.24], [1.02, 6.75, 16.24], [-2.84, 8.98, 16.59], [-0.36, 12.57, 17.08], [-2.61, 7.18, 17.18], [2.61, 3.59, 17.18], [0.36, 1.8, 17.28], [2.84, 5.39, 17.76], [-1.02, 10.34, 18.12], [-1.02, 7.62, 18.12], [1.59, 3.16, 18.7], [-3.63, 7.62, 18.7], [0.22, 5.39, 19.06], [-2.25, 8.98, 19.54], [0.0, 0.0, 19.64], [0.0, 3.59, 19.64], [2.25, 5.39, 19.75], [-0.22, 8.98, 20.23], [-1.63, 11.23, 20.54], [3.63, 6.73, 20.6], [1.04, 4.02, 21.18], [1.04, 6.76, 21.21], [-2.86, 8.92, 21.51], [-0.41, 12.54, 21.93], [-2.52, 7.15, 21.95], [2.61, 3.59, 22.17], [0.33, 1.92, 22.12], [2.87, 5.42, 22.84], [-0.92, 10.48, 22.76], [-0.97, 7.51, 22.83], [1.55, 2.92, 23.56], [-4.1, 7.68, 25.21], [0.33, 5.45, 24.08], [-2.6, 9.31, 25.45], [4.96, 6.97, 24.38], [0.03, 3.72, 24.43], [2.22, 5.55, 25.21], [-0.52, 9.03, 24.95], [-1.51, 11.3, 25.44], [3.59, 7.13, 25.48], [0.85, 10.96, 6.51], [-4.38, 7.0, 6.51], [2.44, 8.98, 6.81], [-0.11, 5.39, 7.19], [2.49, 7.22, 7.36], [2.49, 10.73, 7.36], [0.34, 8.98, 7.24], [-2.25, 5.39, 7.38], [-1.07, 3.15, 8.25], [4.16, 7.62, 8.26], [1.63, 10.42, 8.95], [1.63, 7.55, 8.94], [0.25, 12.57, 9.19], [2.98, 8.98, 9.65], [-0.02, 7.19, 9.77], [-0.02, 10.77, 9.77], [-3.0, 5.39, 9.96], [-0.23, 1.8, 10.38], [-1.58, 4.05, 10.74], [-1.58, 6.72, 10.74], [1.02, 11.23, 11.32], [-4.21, 6.72, 11.32], [2.39, 8.98, 11.67], [-0.36, 5.39, 12.15], [2.61, 7.18, 12.25], [-2.61, 3.59, 12.25], [0.36, 8.98, 12.36], [-2.39, 5.39, 12.84], [-1.02, 3.16, 13.2], [4.21, 7.62, 13.2], [1.59, 10.34, 13.78], [1.59, 7.62, 13.78], [0.22, 12.57, 14.13], [2.98, 8.98, 14.61], [0.0, 7.18, 14.72], [0.0, 10.77, 14.72], [-2.98, 5.39, 14.82], [-0.22, 1.8, 15.3], [-1.59, 4.03, 15.66], [-1.59, 6.75, 15.66], [1.02, 11.21, 16.24], [-4.21, 6.75, 16.24], [2.39, 8.98, 16.59], [-0.36, 5.39, 17.08], [2.61, 7.18, 17.18], [-2.61, 3.59, 17.18], [0.36, 8.98, 17.28], [-2.39, 5.39, 17.76], [-1.02, 3.16, 18.12], [4.21, 7.62, 18.12], [1.59, 10.34, 18.7], [1.59, 7.62, 18.7], [0.22, 12.57, 19.06], [2.98, 8.98, 19.54], [0.0, 7.18, 19.64], [0.0, 10.77, 19.64], [-2.98, 5.39, 19.75], [-0.22, 1.8, 20.23], [-1.6, 4.05, 20.62], [-1.58, 6.71, 20.49], [1.06, 11.22, 21.17], [-4.16, 6.73, 21.19], [2.39, 8.98, 21.6], [-0.36, 5.39, 22.03], [2.61, 7.19, 22.25], [-2.62, 3.62, 22.25], [0.39, 8.97, 22.18], [-2.4, 5.47, 22.83], [-0.94, 3.29, 22.97], [4.37, 7.62, 22.91], [1.57, 10.33, 23.83], [1.56, 7.66, 23.9], [0.33, 12.55, 24.02], [2.5, 9.15, 25.4], [-0.21, 7.26, 24.4], [-0.18, 10.76, 24.31], [-2.87, 5.49, 25.09], [1.11, 3.45, 25.87], [-1.57, 3.83, 25.45], [-1.44, 6.78, 25.68], [-2.94, 9.02, 44.63], [1.39, 7.67, 44.69], [0.68, 11.06, 44.6], [-1.69, 7.26, 44.62], [-3.25, 5.69, 44.4], [2.08, 5.72, 44.37], [-1.72, 4.22, 44.22], [-4.46, 7.63, 44.26], [1.29, 3.74, 44.48], [2.28, 9.57, 44.18], [3.64, 5.67, 42.93], [-0.29, 7.67, 43.0], [-1.81, 9.45, 42.84], [-1.34, 1.93, 42.66], [-0.24, 3.86, 42.72], [-0.25, 11.08, 42.6], [0.85, 5.83, 42.57], [-3.94, 5.54, 42.31], [5.03, 7.31, 42.3], [1.09, 9.33, 42.3], [2.36, 5.47, 40.93], [-1.63, 4.11, 40.87], [-1.18, 7.38, 40.87], [1.13, 3.58, 40.81], [-2.47, 9.28, 40.67], [2.68, 9.29, 40.69], [-4.09, 7.8, 40.55], [-1.23, 11.19, 40.52], [3.55, 7.26, 40.5], [-2.82, 5.89, 40.42], [1.12, 9.23, 39.1], [-0.18, 4.09, 39.04], [1.31, 5.84, 39.01], [0.84, 12.71, 38.85], [-0.22, 7.48, 38.77], [5.0, 7.48, 38.77], [-1.3, 2.25, 38.7], [-1.76, 9.11, 38.54], [-0.27, 10.86, 38.5], [-1.57, 5.72, 38.44], [2.39, 9.07, 37.13], [-4.02, 7.69, 37.03], [0.76, 3.77, 37.02], [3.64, 7.16, 36.97], [2.02, 5.68, 36.86], [-3.14, 5.68, 36.86], [-1.58, 11.38, 36.75], [0.76, 7.59, 36.71], [1.2, 10.85, 36.7], [-2.83, 9.48, 36.59], [-1.57, 5.64, 35.28], [-0.27, 0.5, 35.22], [3.46, 9.43, 35.19], [-1.29, 9.11, 35.03], [-0.23, 11.07, 34.95], [-0.22, 3.88, 34.95], [0.84, 13.02, 34.88], [1.31, 5.52, 34.72], [-0.18, 7.27, 34.68], [1.12, 2.13, 34.62], [-2.84, 5.47, 33.31], [-1.65, 11.28, 33.21], [4.02, 7.37, 33.19], [1.13, 10.75, 33.15], [2.75, 9.27, 33.04], [-2.54, 9.27, 33.04], [1.13, 7.79, 32.93], [-1.21, 3.99, 32.89], [-1.65, 7.26, 32.87], [2.38, 5.89, 32.77], [1.13, 2.06, 31.46], [-0.19, 11.27, 31.4], [-3.9, 5.82, 31.35], [0.85, 5.54, 31.19], [5.01, 7.47, 31.16], [-0.23, 7.47, 31.1], [-1.3, 9.43, 31.03], [3.47, 9.09, 30.89], [-0.26, 3.69, 30.89], [3.64, 5.73, 30.85], [-2.83, 9.1, 29.46], [1.16, 7.7, 29.31], [0.75, 10.93, 29.37], [-1.56, 7.15, 29.26], [-3.21, 5.67, 29.2], [2.13, 5.72, 29.18], [-1.6, 4.2, 29.18], [-4.4, 7.6, 29.13], [1.19, 3.73, 29.04], [2.4, 9.46, 28.93], [3.92, 5.69, 28.0], [-0.27, 7.69, 27.46], [-1.85, 9.35, 27.45], [-1.26, 1.97, 27.4], [-0.3, 4.01, 27.38], [-0.33, 11.07, 27.39], [1.07, 5.97, 26.95], [-3.87, 5.38, 26.92], [5.09, 7.31, 27.21], [1.24, 9.35, 26.93]], "relaxed_positions_A": [[0.85, 3.78, 6.51], [0.85, 7.0, 6.51], [-2.78, 8.98, 6.81], [-0.11, 12.57, 7.19], [-2.73, 7.22, 7.36], [2.49, 3.55, 7.36], [0.34, 1.79, 7.24], [2.97, 5.39, 7.38], [-1.07, 10.34, 8.25], [-1.07, 7.62, 8.26], [1.63, 3.23, 8.95], [-3.6, 7.55, 8.94], [0.25, 5.39, 9.19], [-2.24, 8.98, 9.65], [5.21, 7.19, 9.77], [-0.02, 3.58, 9.77], [2.22, 5.39, 9.96], [-0.23, 8.98, 10.38], [-1.58, 11.24, 10.74], [3.64, 6.72, 10.74], [1.02, 4.05, 11.32], [1.02, 6.72, 11.32], [-2.84, 8.98, 11.67], [-0.36, 12.57, 12.15], [-2.61, 7.18, 12.25], [2.61, 3.59, 12.25], [0.36, 1.8, 12.36], [2.84, 5.39, 12.84], [-1.02, 10.34, 13.2], [-1.02, 7.62, 13.2], [1.59, 3.16, 13.78], [-3.63, 7.62, 13.78], [0.22, 5.39, 14.13], [-2.25, 8.98, 14.61], [0.0, 0.0, 14.72], [0.0, 3.59, 14.72], [2.25, 5.39, 14.82], [-0.22, 8.98, 15.3], [-1.59, 11.21, 15.66], [3.63, 6.75, 15.66], [1.02, 4.03, 16.24], [1.02, 6.75, 16.24], [-2.84, 8.98, 16.59], [-0.36, 12.57, 17.08], [-2.61, 7.18, 17.18], [2.61, 3.59, 17.18], [0.36, 1.8, 17.28], [2.84, 5.39, 17.76], [-1.02, 10.34, 18.12], [-1.02, 7.62, 18.12], [1.59, 3.16, 18.7], [-3.63, 7.62, 18.7], [0.22, 5.39, 19.06], [-2.25, 8.98, 19.54], [0.0, 0.0, 19.64], [0.0, 3.59, 19.64], [2.25, 5.39, 19.75], [-0.22, 8.98, 20.23], [-1.63, 11.22, 20.54], [3.63, 6.74, 20.6], [1.04, 4.02, 21.17], [1.03, 6.76, 21.21], [-2.86, 8.91, 21.51], [-0.41, 12.54, 21.94], [-2.51, 7.15, 21.95], [2.61, 3.59, 22.17], [0.34, 1.92, 22.12], [2.87, 5.42, 22.83], [-0.92, 10.47, 22.76], [-0.98, 7.51, 22.83], [1.55, 2.92, 23.56], [-4.1, 7.7, 25.2], [0.33, 5.45, 24.07], [-2.61, 9.34, 25.45], [4.96, 6.97, 24.39], [0.03, 3.72, 24.42], [2.2, 5.54, 25.21], [-0.55, 9.02, 24.96], [-1.52, 11.3, 25.43], [3.59, 7.14, 25.48], [0.85, 10.96, 6.51], [-4.38, 7.0, 6.51], [2.44, 8.98, 6.81], [-0.11, 5.39, 7.19], [2.49, 7.22, 7.36], [2.49, 10.73, 7.36], [0.34, 8.98, 7.24], [-2.25, 5.39, 7.38], [-1.07, 3.15, 8.25], [4.16, 7.62, 8.26], [1.63, 10.42, 8.95], [1.63, 7.55, 8.94], [0.25, 12.57, 9.19], [2.98, 8.98, 9.65], [-0.02, 7.19, 9.77], [-0.02, 10.77, 9.77], [-3.0, 5.39, 9.96], [-0.23, 1.8, 10.38], [-1.58, 4.05, 10.74], [-1.58, 6.72, 10.74], [1.02, 11.23, 11.32], [-4.21, 6.72, 11.32], [2.39, 8.98, 11.67], [-0.36, 5.39, 12.15], [2.61, 7.18, 12.25], [-2.61, 3.59, 12.25], [0.36, 8.98, 12.36], [-2.39, 5.39, 12.84], [-1.02, 3.16, 13.2], [4.21, 7.62, 13.2], [1.59, 10.34, 13.78], [1.59, 7.62, 13.78], [0.22, 12.57, 14.13], [2.98, 8.98, 14.61], [0.0, 7.18, 14.72], [0.0, 10.77, 14.72], [-2.98, 5.39, 14.82], [-0.22, 1.8, 15.3], [-1.59, 4.03, 15.66], [-1.59, 6.75, 15.66], [1.02, 11.21, 16.24], [-4.21, 6.75, 16.24], [2.39, 8.98, 16.59], [-0.36, 5.39, 17.08], [2.61, 7.18, 17.18], [-2.61, 3.59, 17.18], [0.36, 8.98, 17.28], [-2.39, 5.39, 17.76], [-1.02, 3.16, 18.12], [4.21, 7.62, 18.12], [1.59, 10.34, 18.7], [1.59, 7.62, 18.7], [0.22, 12.57, 19.06], [2.98, 8.98, 19.54], [0.0, 7.18, 19.64], [0.0, 10.77, 19.64], [-2.98, 5.39, 19.75], [-0.22, 1.8, 20.23], [-1.6, 4.05, 20.61], [-1.58, 6.71, 20.49], [1.05, 11.21, 21.18], [-4.16, 6.73, 21.19], [2.39, 8.98, 21.61], [-0.36, 5.39, 22.03], [2.62, 7.19, 22.25], [-2.62, 3.62, 22.25], [0.39, 8.97, 22.18], [-2.4, 5.47, 22.82], [-0.93, 3.28, 22.97], [4.37, 7.61, 22.91], [1.57, 10.34, 23.85], [1.55, 7.67, 23.9], [0.32, 12.55, 24.04], [2.51, 9.14, 25.4], [-0.22, 7.26, 24.41], [-0.19, 10.75, 24.32], [-2.86, 5.47, 25.08], [1.11, 3.48, 25.86], [-1.56, 3.81, 25.44], [-1.41, 6.74, 25.7], [-2.94, 9.02, 44.61], [1.39, 7.67, 44.67], [0.69, 11.06, 44.58], [-1.69, 7.26, 44.6], [-3.25, 5.69, 44.38], [2.09, 5.72, 44.35], [-1.72, 4.22, 44.2], [-4.46, 7.64, 44.24], [1.29, 3.75, 44.46], [2.28, 9.57, 44.16], [3.64, 5.67, 42.91], [-0.29, 7.67, 42.98], [-1.81, 9.45, 42.82], [-1.34, 1.93, 42.64], [-0.24, 3.86, 42.7], [-0.25, 11.09, 42.58], [0.85, 5.84, 42.55], [-3.94, 5.54, 42.29], [5.03, 7.31, 42.28], [1.09, 9.33, 42.28], [2.36, 5.48, 40.91], [-1.63, 4.11, 40.85], [-1.18, 7.38, 40.85], [1.13, 3.58, 40.79], [-2.47, 9.28, 40.65], [2.68, 9.3, 40.67], [-4.09, 7.8, 40.53], [-1.23, 11.2, 40.5], [3.55, 7.27, 40.48], [-2.82, 5.9, 40.4], [1.12, 9.23, 39.08], [-0.18, 4.09, 39.02], [1.31, 5.85, 38.99], [0.84, 12.71, 38.83], [-0.22, 7.48, 38.75], [5.0, 7.48, 38.75], [-1.3, 2.25, 38.68], [-1.76, 9.11, 38.52], [-0.27, 10.87, 38.48], [-1.57, 5.73, 38.42], [2.39, 9.07, 37.11], [-4.02, 7.7, 37.01], [0.76, 3.78, 37.0], [3.65, 7.17, 36.95], [2.02, 5.68, 36.85], [-3.14, 5.68, 36.84], [-1.58, 11.38, 36.74], [0.76, 7.59, 36.69], [1.2, 10.85, 36.68], [-2.83, 9.48, 36.57], [-1.57, 5.64, 35.26], [-0.27, 0.5, 35.2], [3.46, 9.44, 35.17], [-1.29, 9.12, 35.01], [-0.23, 11.07, 34.93], [-0.22, 3.89, 34.93], [0.84, 13.02, 34.86], [1.31, 5.52, 34.7], [-0.18, 7.27, 34.66], [1.12, 2.13, 34.6], [-2.84, 5.48, 33.29], [-1.65, 11.29, 33.19], [4.02, 7.37, 33.17], [1.13, 10.76, 33.13], [2.75, 9.28, 33.02], [-2.54, 9.28, 33.02], [1.13, 7.79, 32.91], [-1.21, 3.99, 32.87], [-1.65, 7.26, 32.85], [2.38, 5.89, 32.75], [1.13, 2.07, 31.44], [-0.19, 11.28, 31.39], [-3.9, 5.83, 31.33], [0.85, 5.55, 31.18], [5.0, 7.47, 31.14], [-0.23, 7.48, 31.08], [-1.3, 9.43, 31.03], [3.47, 9.09, 30.88], [-0.25, 3.69, 30.87], [3.64, 5.73, 30.84], [-2.83, 9.1, 29.46], [1.16, 7.71, 29.3], [0.75, 10.93, 29.36], [-1.56, 7.16, 29.24], [-3.22, 5.67, 29.19], [2.12, 5.73, 29.16], [-1.61, 4.21, 29.19], [-4.39, 7.61, 29.13], [1.19, 3.73, 29.02], [2.4, 9.47, 28.93], [3.95, 5.72, 28.02], [-0.28, 7.71, 27.46], [-1.86, 9.37, 27.45], [-1.26, 1.99, 27.4], [-0.32, 4.06, 27.37], [-0.33, 11.09, 27.39], [1.08, 5.98, 26.96], [-3.86, 5.38, 26.92], [5.1, 7.34, 27.2], [1.24, 9.36, 26.92]], "largest_force_eV_per_A": 0.029}, "notes_on_the_results": {"warnings": ["The joined cell has rearranged, moving an atom of O in ScAlO₃ by 2.3 Å, and another search could end elsewhere."]}, "run_times": ["structure search with the learned potential PET-MAD and D3 (260 atoms): 704 s on 16 vCPUs (Intel Xeon).", "r²SCAN+rVV10 potentials and edges of a bulk crystal in our DFT code, 2 runs (20 to 40 atoms): 5 to 9 s each on 16 vCPUs (AMD EPYC).", "HSE06 band edges of a bulk crystal in our DFT code (20 atoms): 11 s on 16 vCPUs (AMD EPYC).", "HSE06 band edges of a bulk crystal in our DFT code (40 atoms): 116 s on 60 vCPUs (AMD EPYC).", "r²SCAN+rVV10 relaxation of a slab in our DFT code, 5 runs (100 to 260 atoms): 60 to 557 s each on 16 vCPUs (AMD EPYC, Intel Xeon).", "r²SCAN+rVV10 single point of a slab in our DFT code, 2 runs (260 atoms): 300 to 323 s each on 60 vCPUs (Intel Xeon).", "r²SCAN+rVV10 single point of a slab in our DFT code, 3 runs (100 to 160 atoms): 89 to 169 s each on 16 vCPUs (AMD EPYC, Intel Xeon)."]}